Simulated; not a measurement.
{"series": "Pairs of P on a site of Si with a defect on a site of Zr in zircon-type ZrSiO4, at the charge 0", "what_changes": "the partner", "about": "These values are gathered from the members' own records, and the series may have further members that aren't given here. A pair of members is compared in the methods that have both. The methods disagree on it if two put it in opposite orders, each by more than any stated margin, and it's otherwise too close to tell if one is within that margin. Signs are counted likewise. A percentage is null where the mean size is within the margin. Agreement between methods doesn't show that they're right.", "quantities": [{"quantity": "the relaxation volume, in Å³", "methods_and_checks": ["Plane-wave PAW DFT, from supercells' stresses, with each method on its own lattice. Against measurements, and as a share of their mean size, HSE06 missed the volumes of 12 dopants in Si, Ge, GaAs and diamond by 20% on average, the pressure shifts of 16 levels in Si, Ge, GaAs and InP by 19%, and the traceless dipoles of 6 defects in Si and diamond by 26%, with every clear sign right. Most of those levels' shifts are largely the band's own. No other host was checked, and so no oxide or nitride."], "members": [{"member": "La on a site of Zr", "HSE06": 15.8, "DD-r²SCAN": 15.5, "r²SCAN": 15.6, "HSEsol": 15.0}, {"member": "Y on a site of Zr", "HSE06": 6.5, "DD-r²SCAN": 6.1, "r²SCAN": 6.2, "HSEsol": 5.9}], "agreement": {"margin": 0.7, "all methods": {"on_each_member's_sign": {"agree": 2, "disagree": 0}, "on_each_pair's_order": {"agree": 1, "disagree": 0}}, "DD-r²SCAN against HSE06": {"on_each_member's_sign": {"agree": 2, "disagree": 0}, "on_each_pair's_order": {"agree": 1, "disagree": 0}, "mean_difference": -0.35, "mean_absolute_difference_as_percent_of_the_mean_size": 3.1, "mean_absolute_difference_in_changes_between_members_as_percent_of_their_mean_size": 1.1}, "r²SCAN against HSE06": {"on_each_member's_sign": {"agree": 2, "disagree": 0}, "on_each_pair's_order": {"agree": 1, "disagree": 0}, "mean_difference": -0.25, "mean_absolute_difference_as_percent_of_the_mean_size": 2.2, "mean_absolute_difference_in_changes_between_members_as_percent_of_their_mean_size": 1.1}, "HSEsol against HSE06": {"on_each_member's_sign": {"agree": 2, "disagree": 0}, "on_each_pair's_order": {"agree": 1, "disagree": 0}, "mean_difference": -0.7, "mean_absolute_difference_as_percent_of_the_mean_size": 6.3, "mean_absolute_difference_in_changes_between_members_as_percent_of_their_mean_size": 2.2}}}]}